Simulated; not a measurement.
{"reaction": "SiH2ClCH3 + Al(CH3)3 → SiH2(CH3)2 + Al(CH3)2Cl", "what": "Exchange of ligands in the gas: Cl on Si changes places with CH3 on the Al of Al(CH3)3.", "about": "One reaction of two uncharged molecules in the gas. The first is a precursor for atomic layer or chemical vapour deposition, a fragment of one or the product of its earlier exchanges, and the other a co-reactant, etchant, by-product or radical that it may meet. Such reactions run where doses overlap, and are only analogues of those on a surface. The reaction was listed by rule, so the same pair may react faster in another way, and its molecules may never have been made. Each is taken as a monomer, though some, such as BH3 and many of Al's, dimerise. Formulas show which atoms are joined, and no multiple bonds.", "method": {"program": "PySCF 2.15.1, in Gaussian basis sets with density fitting. Elements beyond Kr have scalar-relativistic core potentials, and lighter ones no relativity.", "search": "The learned potential OrbMol-v2 searched each molecule's shapes, conformers and spins. It sought the path from random guesses with the bonds half made, and by drawing the free molecules together, and followed each saddle down on both sides. Isomers of one complex are taken to interconvert freely.", "structures": "The lowest few forms of each molecule and the lowest path's saddles were relaxed in ωB97X-D3(BJ), in def2-TZVP with def2-SVP on C and H. So were that path's intermediates, and the reactants' complex and the deepest one where the potential binds them by over 34 kJ/mol, in one whole spin. That functional also gave the harmonic vibrations (by finite differences), the dipoles, the Mayer bond orders and the Hirshfeld charges, whose free atoms are spherical, spin-restricted Hartree–Fock ones.", "energies": "Single points on those structures in def2-TZVPD, with no counterpoise correction. ωB97M-V is the main method, and each molecule has the spin that is lowest in it. Open shells are unrestricted, and so is a singlet saddle, pair's complex or molecule with a partly filled d shell, where ωB97X-D3(BJ) finds that lower. Those states were tested for stability only in that functional, from which the others start. The d⁰ molecules of Cr, Ru and Os were tested too, unless a doubt says otherwise, but are taken as open shells only where all four functionals prefer that by 8 kJ/mol or more, since exact exchange favours it. Other singlet molecules are restricted and untested. r²SCAN has no exact exchange, and usually puts barriers too low. Spin–orbit coupling is left out, but for the levels of free O, OH and halogen atoms, which are from separate first-order PBE0 runs in our DFT code.", "CCSD(T)": "On restricted Hartree–Fock orbitals with a frozen core, in def2-TZVPP, plus MP2's change on going to def2-QZVPP. It isn't extrapolated to a complete basis. Transition metals' outer s and p shells, and the d shells of Ga to Br and In to I, are correlated in these valence bases with no counterpoise correction, which overbinds their saddles and complexes (by up to 26 kJ/mol, or 39%, in a few tests in MP2).", "thermal_terms": "Ideal gases at 1 bar, of rigid rotors with unscaled harmonic vibrations, each in one conformer. The entropy of modes under about 100 cm⁻¹ is damped by Grimme's formula. All the methods share these terms.", "rates": "Transition-state theory from the free reactants over each saddle, with Eckart's tunnelling. That is in series with their meeting, as hard spheres 5 Å across, and with the products' parting, by detailed balance with such a meeting (or for a single product, with its falling apart at kT/h). They're forward rates, in the limit of high pressure, with any complex in a steady state. An error of 10 kJ/mol changes one eightfold at 300 °C. The shared entropies' error can be tenfold too, and isn't in the spread."}, "known_errors": ["Against measurements on small molecules, ωB97M-V missed three of our five marks. Its reaction enthalpies are off by 7 kJ/mol on average (8%) in 27 cases with no transition metal, which passed, and by 20 (24%) in 14 with one, which missed. Its 16 rates of abstraction are off threefold on average, which passed. Its 12 other rates are off twentyfold, and their changes between like cases by 106%, which missed. The worst are its only two of transition metals: Ti(NMe2)4 with NH3 is ten million times too slow, for no known reason, and Fe(CO)4 with H2, which changes spin, 20,000 times too fast. Its 20 activation energies are off by 7 kJ/mol (42%), which missed. In that order CCSD(T), which lacks that Ti case, is off by 6%, 16%, elevenfold, eightfold and 21%. Four more cases have no calculated rate. Nearly all the rates are of silanes and germanes, and none is of Mo, W, Ru, Rh or Ir, nor of an exchange between centres, a silylation, an addition to an oxo or a transfer of O.", "In 47 random cases with a rate, most of them small, a separate search from other random starts gave one over ten times higher in 1 (2%), by 300,000 times, and over ten times lower in 2.", "DFT refines only the potential's lowest saddle for a stage, unless that fails. "], "molecules": {"SiH2ClCH3": {"spin": "singlet", "reacting_bonds": ["Si–Cl 2.06 Å, order 1.11"], "charges_e": ["Si +0.35"], "dipole_D": 1.95, "symmetry_number": 1}, "Al(CH3)3": {"spin": "singlet", "reacting_bonds": ["Al–C 1.96 Å, order 1.05"], "dipole_D": 0.01, "symmetry_number": 6}, "SiH2(CH3)2": {"spin": "singlet", "reacting_bonds": ["Si–C 1.87 Å, order 1.10"], "charges_e": ["Si +0.34"], "dipole_D": 0.83, "symmetry_number": 2}, "Al(CH3)2Cl": {"spin": "singlet", "reacting_bonds": ["Al–Cl 2.11 Å, order 1.14"], "charges_e": ["Al +0.58"], "dipole_D": 2.18, "symmetry_number": 2}}, "reaction_enthalpy_at_298_K_kJ_mol": {"ωB97M-V": -73.4, "PW6B95-D3(BJ)": -73.8, "PBE0-D3(BJ)": -74.0, "r²SCAN-D4": -75.3, "CCSD(T)": -75.3, "range": "1.9 kJ/mol, 3% of their mean size", "signs": "agree"}, "of_which_zero_point_kJ_mol": 3.9, "reaction_entropy_at_298_K_J_mol_K": -4.9, "ωB97M-V_reaction_free_energy_at_1_bar_kJ_mol": {"100 °C": -71.8, "200 °C": -71.7, "300 °C": -71.6, "400 °C": -71.5}, "paths": [{"whole_spin": "singlet", "tries": 128, "path": "The lowest found. A lower one may exist.", "stages": [{"saddle_between": "the reactants' complex and the products' complex, by descents on the potential, whose saddle is like this one", "imaginary_mode_cm-1": "288i", "enthalpy_over_the_free_reactants_at_298_K_kJ_mol": {"ωB97M-V": 71.6, "PW6B95-D3(BJ)": 63.6, "PBE0-D3(BJ)": 63.9, "r²SCAN-D4": 65.3, "CCSD(T)": 81.1, "range": "17.5 kJ/mol, 25% of their mean size", "signs": "agree"}, "of_which_zero_point_kJ_mol": 8.9, "entropy_at_298_K_J_mol_K": -190.1, "parting": ["Si–Cl 2.35 Å, order 0.62", "Al–C 2.05 Å, order 0.69"], "forming": ["Si–C 2.41 Å, order 0.45", "Al–Cl 2.29 Å, order 0.59"], "other_bonds_between_the_two": ["Si–Al 2.84 Å, order 0.15"], "charge_on_the_first_reactants_atoms_e": 0.05, "structure_Å": "C 0.00 0.00 0.00; H 0.97 0.30 0.42; H -0.08 -1.10 0.09; H -0.02 0.28 -1.06; Si -1.41 0.76 0.96; H -1.42 -0.06 2.20; H -2.69 0.61 0.23; Cl -0.85 2.86 0.06; Al -0.65 3.14 2.32; C -2.42 2.16 2.64; H -3.19 1.56 2.14; H -2.30 1.72 3.65; H -2.92 3.15 2.74; C 0.94 2.12 2.88; H 1.84 2.47 2.34; H 0.89 1.03 2.76; H 1.12 2.31 3.95; C -0.81 5.03 2.77; H -1.66 5.51 2.26; H -0.95 5.18 3.85; H 0.10 5.58 2.48"}], "lowest_complexes_found": [{"what": "the products' complex", "enthalpy_over_the_free_reactants_at_298_K_kJ_mol": {"ωB97M-V": -106.7, "PW6B95-D3(BJ)": -110.7, "PBE0-D3(BJ)": -111.6, "r²SCAN-D4": -111.1, "range": "4.9 kJ/mol, 4% of their mean size", "signs": "agree"}, "entropy_at_298_K_J_mol_K": -159.5, "parting": ["Si–Cl 3.58 Å, order 0.02", "Al–C 3.69 Å, order 0.00"], "forming": ["Si–C 1.86 Å, order 1.14", "Al–Cl 2.14 Å, order 1.03"], "other_bonds_between_the_two": ["Si–Al 3.18 Å, order 0.12", "H–Al 1.92 Å, order 0.21"], "charge_on_the_first_reactants_atoms_e": -0.05}, {"what": "the reactants' complex", "enthalpy_over_the_free_reactants_at_298_K_kJ_mol": {"ωB97M-V": -30.4, "PW6B95-D3(BJ)": -31.3, "PBE0-D3(BJ)": -30.6, "r²SCAN-D4": -29.3, "range": "2.0 kJ/mol, 7% of their mean size", "signs": "agree"}, "entropy_at_298_K_J_mol_K": -156.5, "parting": ["Si–Cl 2.10 Å, order 0.97", "Al–C 1.97 Å, order 1.03"], "forming": ["Si–C 3.66 Å, order 0.00", "Al–Cl 2.61 Å, order 0.26"], "charge_on_the_first_reactants_atoms_e": 0.22}]}], "rates": {"°C": [100, 200, 300, 400], "log10_rate_constant_cm3_per_molecule_and_s": {"ωB97M-V": [-26.3, -23.9, -22.3, -21.2], "PW6B95-D3(BJ)": [-25.2, -23.0, -21.6, -20.6], "PBE0-D3(BJ)": [-25.2, -23.1, -21.6, -20.6], "r²SCAN-D4": [-25.4, -23.2, -21.8, -20.7], "CCSD(T)": [-27.6, -25.0, -23.2, -21.9], "range": [2.4, 2.0, 1.6, 1.3]}, "ωB97M-V_log10_chance_per_collision": [-16.8, -14.5, -13.0, -11.9], "ωB97M-V_limited_at_300_°C_by": "a saddle", "ωB97M-V_tunnelling_factor_at_the_highest_saddle": [1.1, 1.0, 1.0, 1.0]}, "run_times": ["search over shapes, conformers and spins, with the learned potential OrbMol-v2, 4 runs (8 to 13 atoms): 14 to 28 s each on 4 vCPUs (AMD EPYC, Intel Xeon).", "ωB97X-D3(BJ) relaxations and vibrations, and single points in four functionals, in PySCF, 4 runs (8 to 13 atoms): 65 to 320 s each on 4 vCPUs (AMD EPYC).", "search for a reaction's path, with the learned potential OrbMol-v2, 2 runs (21 atoms): 657 to 716 s each on 16 vCPUs (AMD EPYC).", "ωB97X-D3(BJ) saddle search and vibrations, and single points in four functionals, in PySCF (21 atoms): 1,206 s on 8 vCPUs (AMD EPYC).", "ωB97X-D3(BJ) relaxation of a complex, its vibrations, and single points in four functionals, in PySCF, 2 runs (21 atoms): 1,080 to 1,491 s each on 8 vCPUs (AMD EPYC).", "CCSD(T) in a triple-zeta basis, and MP2 in that and a quadruple-zeta one, in PySCF (21 atoms): 2,132 s on 32 vCPUs (AMD EPYC).", "CCSD(T) in a triple-zeta basis, and MP2 in that and a quadruple-zeta one, in PySCF (8 atoms): 145 s on 4 vCPUs (AMD EPYC).", "CCSD(T) in a triple-zeta basis, and MP2 in that and a quadruple-zeta one, in PySCF, 3 runs (10 to 13 atoms): 155 to 398 s each on 8 vCPUs (AMD EPYC, Intel Xeon)."]}